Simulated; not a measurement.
{"material": "Pnma Ru₂Si(010) on Pnma GeS(001)", "family": "metals on semiconductors and insulators", "design": {"substrate": "GeS", "film": "Ru2Si", "fit": 1}, "method": "One abrupt interface between two stoichiometric slabs in vacuum, at 0 K, with the film strained to the substrate. Indices are on the axes of each space group's standard setting. Each crystal was relaxed beforehand in r²SCAN+rVV10 in VASP. The learned potential PET-MAD ranked its faces and endings, and with D3 chose the arrangement, and but for magnetic metals and some other magnets set the film's thinning and inner displacements and each slab's far face, which DFT holds as they are. r²SCAN+rVV10 in our DFT code (PAW, 480 eV, dipole correction) relaxed up to 6 Å on each side of the interface, and the same atoms of each slab alone, for up to three pairs of endings. The values are those of the pair with the highest work of separation less the cost of its two cuts, which is the potential's less what the bare slabs gain in DFT. Band edges are those of the unstrained bulk crystals in HSE06, plus any spin–orbit shift from r²SCAN in VASP, lined up by the atoms' potentials in each slab's middle, and followed to the interface along any field there.", "check_against_measurements": {"summary": "The barriers were compared with published measurements on 249 pairs, whatever face was measured and with a pair's two barriers related by its measured gap, and were 0.45 eV off for electrons and 0.53 for holes (root mean square), with the largest misses on wide gaps. Their differences between two substrates under one metal beat predicting none, though for electrons only narrowly without the gaps of over 5 eV, but those between two metals on one substrate didn't: they were 0.44 eV off against 0.38, though 70% of those measured at 0.2 eV or more had the right sign. The works were compared with those of 62 pairs, mostly from liquid drops on ceramics or glass and then raised by 28% (the median by which the solid metals' calculated surface energies exceed their liquids' measured surface tensions), and were 0.76 J/m² too high on average, most of all on nitrides, SiC and diamond, and their differences were worse than predicting none (1.04 against 0.54 J/m²). The dipole is unchecked. Where two metals' barriers were calculated to differ by 0.65 eV or more, the measured difference was typically a third of that, so a ranking of metals is the calculation's, and may not hold in real contacts. The 25 electron barriers that were calculated at 0.6 eV or less, with 1.5 eV or more for holes, were 0.5 eV too low on average. About a fifth of the library was added after this comparison: most of its magnets, ordered alloys and semimetals, every crystal of over 24 atoms, and those with Pr, Nd or a noble gas. Eleven electron barriers with those metals, seven of them Cr's, were then 0.77 eV off, or 0.43 without Cr on BN, which was 2.2 eV too low. Three more were stopped unfinished.", "properties": {"electron barrier": {"bar": "missed, with an error in a change of substrate of 0.63 eV, against a bar of 0.40 and 1.31 for predicting no change", "least_change_taken_as_resolved": "0.65 eV"}, "hole barrier": {"bar": "missed, with an error in a change of substrate of 0.80 eV, against a bar of 0.40 and 1.71 for predicting no change", "least_change_taken_as_resolved": "0.8 eV"}}, "failed": {"a barrier's change between two metals on one substrate": "an error of 0.44 eV, against a bar of 0.40 and 0.38 for predicting no change", "work of separation": "an error in a change of 1.04 J/m², against a bar of 0.45 and 0.54 for predicting no change"}}, "known_limit": "Against measurements of liquid metals on crystals with a gap, this method's works of separation did worse than predicting no change. They are those of ideal, clean faces, and can be many times the measured ones, above all on diamond, SiC and nitrides.", "warnings": ["Nothing tests how far the two crystals would react in time, or whether this interface could be grown. Other faces, endings or oxygen contents can give very different values."], "caution": "Some of these results are doubtful; see the notes after them.", "substrate": {"formula": "GeS", "space_group": "Pnma", "lattice_lengths_A": [10.519, 3.602, 4.409], "face": "(001)", "cells_in_the_ending": 1, "outer_planes_before_relaxing": "Ge, S₂ at 1.6 Å, Ge at 2.2 Å", "on_the_relaxed_bare_face": "each element's outermost atom lies at a depth of 0.0 Å for Ge and 1.2 Å for S", "hse06_gap_eV": 1.69, "r2scan_rvv10_gap_without_spin_orbit_coupling_eV": 1.3, "spin_orbit_coupling_included": true, "bare_ionisation_energy_eV": 5.13, "bare_electron_affinity_eV": 3.44}, "film": {"formula": "Ru2Si", "space_group": "Pnma", "lattice_lengths_A": [5.26, 4.004, 7.383], "face": "(010)", "cells_in_the_ending": 1, "outer_planes_before_relaxing": "Ru₄Si₂, Ru₄Si₂ at 2.0 Å", "on_the_relaxed_bare_face": "each element's outermost atom lies at a depth of 0.0 Å for Si and 0.0 Å for Ru", "note": "The lattice lengths are the unstrained crystal's, and the bare levels the strained film's.", "bare_work_function_eV": 4.92}, "fit": "2 cells of Ru₂Si(010) on 2 of GeS(001), with [001] along [010], in 75.8 Å² and 152 atoms; the film is strained by +0.0% and −2.4% in the plane and +1.6% along its normal", "values": {"electron_barrier_eV": 1.17, "hole_barrier_eV": 0.52, "work_of_separation_J_per_m2": 1.81, "shortest_distance_across_A": 2.26, "interface_dipole_eV": 0.31}, "standard_errors": {}, "definitions": {"electron_barrier_eV": "The substrate's conduction edge less the Fermi level.", "hole_barrier_eV": "The Fermi level less the substrate's valence edge.", "work_of_separation_J_per_m2": "The energy to part the interface into two relaxed slabs, with the film still strained.", "shortest_distance_across_A": "The shortest distance between an atom of the substrate and one of the film.", "interface_dipole_eV": "How far joining raises the film's levels against the substrate's, from where a common vacuum level puts them."}, "search": ["the learned potential PET-MAD, with D3's dispersion, relaxed 32 placings, and has a work of separation of 1.95 J/m² for this one", "GeS ends, before relaxing and in one cell of its face, in Ge, S₂ at 1.6 Å, Ge at 2.2 Å", "Ru₂Si ends, before relaxing and in one cell of its face, in Ru₄Si₂, Ru₄Si₂ at 2.0 Å"], "other_endings": [], "bonding": "shortest distance across 2.26 Å (Ru–S, the film's atom first); contacts within 1.17 times their covalent radii and 0.7 Å of both atoms' shortest: Ru–S 4.0 per nm² at 2.26–2.42 Å, Ru–Ge 10.6 per nm² at 2.34–2.80 Å", "structure": {"cell_A": [[7.204, 0.0, 0.0], [0.0, 10.519, 0.0], [0.0, 0.0, 48.0]], "symbols": "Ge S S Ge Ge S S Ge Ge S S Ge Ge S S Ge Ge S S Ge Ge S S Ge Ge S S Ge Ge S S Ge Ge S S Ge Ge S S Ge Ge S S Ge Ge S S Ge Ge S S Ge Ge S S Ge Ge S S Ge Ge S S Ge Ge S S Ge Ge S S Ge Ge S S Ge Ge S S Ge Ru Ru Ru Ru Si Si Ru Ru Ru Ru Si Si Ru Ru Ru Ru Si Si Ru Ru Ru Ru Si Si Ru Ru Ru Ru Si Si Ru Ru Ru Ru Si Si Ru Ru Ru Ru Si Si Ru Ru Ru Ru Si Si Ru Ru Ru Ru Si Si Ru Ru Ru Ru Si Si Ru Ru Ru Ru Si Si Ru Ru Ru Ru Si Si", "substrate_atoms": 80, "positions_from_the_learned_potential_A": [[2.71, 0.47, 7.09], [0.91, 1.48, 8.36], [2.7, 8.92, 8.37], [0.9, 3.92, 8.84], [0.9, 9.25, 9.96], [2.7, 3.63, 10.42], [0.9, 6.89, 10.55], [2.71, 1.26, 11.15], [2.7, 6.58, 12.14], [0.91, 1.61, 12.74], [2.7, 8.92, 12.85], [0.9, 3.96, 13.4], [0.9, 9.22, 14.44], [2.7, 3.66, 14.99], [0.9, 6.85, 15.05], [2.7, 1.3, 15.6], [2.7, 6.56, 16.65], [0.9, 1.59, 17.2], [2.7, 8.92, 17.26], [0.9, 3.96, 17.81], [0.9, 9.22, 18.85], [2.7, 3.66, 19.4], [0.9, 6.85, 19.46], [2.7, 1.3, 20.01], [2.7, 6.56, 21.06], [0.9, 1.59, 21.61], [2.7, 8.92, 21.67], [0.9, 3.96, 22.21], [0.9, 9.22, 23.26], [2.68, 3.61, 23.79], [1.01, 6.94, 23.87], [2.65, 1.36, 24.74], [2.86, 6.11, 25.45], [0.82, 2.11, 26.2], [2.94, 8.02, 27.05], [0.6, 1.46, 28.49], [0.99, 7.39, 28.33], [2.52, 0.18, 28.36], [1.0, 5.21, 27.42], [2.92, 4.53, 28.56], [6.31, 0.47, 7.09], [4.51, 1.48, 8.36], [6.31, 8.92, 8.37], [4.5, 3.92, 8.84], [4.5, 9.25, 9.96], [6.3, 3.63, 10.42], [4.5, 6.89, 10.55], [6.31, 1.26, 11.15], [6.31, 6.58, 12.14], [4.51, 1.61, 12.74], [6.3, 8.92, 12.85], [4.5, 3.96, 13.4], [4.5, 9.22, 14.44], [6.3, 3.66, 14.99], [4.5, 6.85, 15.05], [6.3, 1.3, 15.6], [6.3, 6.56, 16.65], [4.5, 1.59, 17.2], [6.3, 8.92, 17.26], [4.5, 3.96, 17.81], [4.5, 9.22, 18.85], [6.3, 3.66, 19.4], [4.5, 6.85, 19.46], [6.3, 1.3, 20.01], [6.3, 6.56, 21.06], [4.5, 1.59, 21.61], [6.3, 8.92, 21.67], [4.5, 3.96, 22.21], [4.5, 9.22, 23.26], [6.3, 3.62, 23.78], [4.59, 6.91, 23.92], [6.29, 1.36, 24.72], [6.45, 6.23, 25.3], [4.46, 2.05, 26.12], [6.48, 8.16, 26.87], [3.73, 2.13, 28.37], [4.8, 7.21, 28.33], [5.84, 0.21, 28.71], [4.66, 5.19, 27.13], [6.43, 3.73, 28.81], [2.07, 6.93, 40.82], [1.61, 4.3, 40.82], [6.62, 6.04, 40.91], [4.25, 3.42, 40.91], [4.22, 5.91, 40.91], [6.67, 3.27, 40.91], [5.18, 1.77, 38.84], [5.7, 4.4, 38.84], [0.57, 2.57, 38.9], [3.12, 5.2, 38.9], [3.03, 2.8, 38.91], [0.65, 5.43, 38.91], [2.14, 6.9, 36.86], [1.54, 4.27, 36.87], [6.76, 6.13, 36.85], [4.13, 3.5, 36.85], [4.33, 5.9, 36.85], [6.55, 3.28, 36.85], [5.14, 1.8, 34.87], [5.76, 4.44, 34.81], [0.53, 2.57, 34.82], [3.16, 5.12, 34.84], [2.94, 2.73, 34.82], [0.76, 5.45, 34.83], [2.2, 6.91, 32.94], [1.56, 4.27, 32.83], [6.75, 6.2, 32.81], [4.16, 3.37, 32.81], [4.36, 5.83, 32.79], [6.61, 3.28, 32.76], [5.04, 1.79, 30.38], [5.63, 4.47, 30.88], [0.56, 2.58, 30.71], [2.99, 5.4, 30.79], [2.93, 2.91, 30.89], [0.59, 5.43, 30.84], [2.07, 1.67, 40.82], [1.61, 9.56, 40.82], [6.62, 0.78, 40.91], [4.25, 8.68, 40.91], [4.22, 0.65, 40.91], [6.67, 8.53, 40.91], [5.18, 7.03, 38.84], [5.7, 9.66, 38.84], [0.57, 7.83, 38.9], [3.12, 10.46, 38.9], [3.03, 8.05, 38.91], [0.65, 0.17, 38.91], [2.14, 1.64, 36.86], [1.54, 9.53, 36.87], [6.76, 0.87, 36.85], [4.13, 8.76, 36.85], [4.33, 0.64, 36.85], [6.55, 8.54, 36.85], [5.11, 7.06, 34.83], [5.73, 9.69, 34.85], [0.51, 7.85, 34.85], [3.15, 10.52, 34.8], [2.94, 8.12, 34.85], [0.7, 0.17, 34.8], [2.04, 1.62, 32.8], [1.58, 9.51, 32.89], [6.59, 0.89, 32.78], [4.23, 8.82, 32.78], [4.2, 0.68, 32.56], [6.64, 8.54, 32.71], [5.3, 7.07, 30.7], [5.75, 9.66, 30.71], [0.85, 7.82, 30.69], [2.93, 10.29, 30.65], [3.17, 7.96, 30.84], [0.65, 0.13, 30.97]], "relaxed_positions_A": [[2.71, 0.47, 7.09], [0.91, 1.48, 8.36], [2.7, 8.92, 8.37], [0.9, 3.92, 8.84], [0.9, 9.25, 9.96], [2.7, 3.63, 10.42], [0.9, 6.89, 10.55], [2.71, 1.26, 11.15], [2.7, 6.58, 12.14], [0.91, 1.61, 12.74], [2.7, 8.92, 12.85], [0.9, 3.96, 13.4], [0.9, 9.22, 14.44], [2.7, 3.66, 14.99], [0.9, 6.85, 15.05], [2.7, 1.3, 15.6], [2.7, 6.56, 16.65], [0.9, 1.59, 17.2], [2.7, 8.92, 17.26], [0.9, 3.96, 17.81], [0.9, 9.22, 18.85], [2.7, 3.66, 19.4], [0.9, 6.85, 19.46], [2.7, 1.3, 20.01], [2.7, 6.56, 21.06], [0.9, 1.59, 21.61], [2.7, 8.92, 21.67], [0.9, 3.96, 22.21], [0.9, 9.22, 23.26], [2.68, 3.61, 23.79], [1.03, 6.92, 23.85], [2.61, 1.35, 24.72], [2.85, 6.1, 25.37], [0.78, 2.07, 26.21], [2.98, 7.98, 27.09], [0.57, 1.44, 28.54], [1.03, 7.39, 28.35], [2.5, 0.16, 28.39], [0.99, 5.17, 27.5], [2.91, 4.49, 28.61], [6.31, 0.47, 7.09], [4.51, 1.48, 8.36], [6.31, 8.92, 8.37], [4.5, 3.92, 8.84], [4.5, 9.25, 9.96], [6.3, 3.63, 10.42], [4.5, 6.89, 10.55], [6.31, 1.26, 11.15], [6.31, 6.58, 12.14], [4.51, 1.61, 12.74], [6.3, 8.92, 12.85], [4.5, 3.96, 13.4], [4.5, 9.22, 14.44], [6.3, 3.66, 14.99], [4.5, 6.85, 15.05], [6.3, 1.3, 15.6], [6.3, 6.56, 16.65], [4.5, 1.59, 17.2], [6.3, 8.92, 17.26], [4.5, 3.96, 17.81], [4.5, 9.22, 18.85], [6.3, 3.66, 19.4], [4.5, 6.85, 19.46], [6.3, 1.3, 20.01], [6.3, 6.56, 21.06], [4.5, 1.59, 21.61], [6.3, 8.92, 21.67], [4.5, 3.96, 22.21], [4.5, 9.22, 23.26], [6.29, 3.63, 23.78], [4.6, 6.9, 23.9], [6.28, 1.36, 24.7], [6.47, 6.19, 25.28], [4.43, 1.97, 26.12], [6.51, 8.13, 26.88], [3.7, 2.1, 28.38], [4.86, 7.13, 28.33], [5.81, 0.18, 28.77], [4.71, 5.08, 27.18], [6.37, 3.74, 28.84], [2.07, 6.94, 40.88], [1.6, 4.32, 40.88], [6.62, 6.06, 40.97], [4.25, 3.43, 40.97], [4.21, 5.93, 40.96], [6.67, 3.29, 40.96], [5.18, 1.79, 38.9], [5.7, 4.42, 38.9], [0.56, 2.59, 38.96], [3.11, 5.22, 38.95], [3.03, 2.81, 38.97], [0.65, 5.44, 38.97], [2.14, 6.92, 36.92], [1.54, 4.29, 36.93], [6.76, 6.15, 36.9], [4.13, 3.52, 36.91], [4.33, 5.92, 36.9], [6.55, 3.29, 36.91], [5.14, 1.78, 34.89], [5.73, 4.42, 34.89], [0.53, 2.56, 34.89], [3.16, 5.18, 34.88], [2.94, 2.76, 34.88], [0.73, 5.44, 34.89], [2.14, 6.92, 32.96], [1.54, 4.29, 32.9], [6.74, 6.2, 32.87], [4.15, 3.44, 32.87], [4.34, 5.91, 32.84], [6.59, 3.26, 32.87], [5.04, 1.81, 30.38], [5.66, 4.44, 30.96], [0.54, 2.53, 30.76], [2.97, 5.35, 30.86], [2.93, 2.88, 30.94], [0.58, 5.48, 30.89], [2.07, 1.69, 40.88], [1.6, 9.58, 40.88], [6.62, 0.8, 40.97], [4.25, 8.69, 40.97], [4.21, 0.67, 40.96], [6.67, 8.55, 40.96], [5.18, 7.05, 38.9], [5.7, 9.68, 38.9], [0.56, 7.85, 38.96], [3.11, 10.48, 38.95], [3.03, 8.07, 38.97], [0.65, 0.18, 38.97], [2.14, 1.66, 36.92], [1.54, 9.55, 36.93], [6.76, 0.89, 36.9], [4.13, 8.78, 36.91], [4.33, 0.66, 36.9], [6.55, 8.55, 36.91], [5.15, 7.05, 34.91], [5.71, 9.68, 34.91], [0.52, 7.87, 34.9], [3.16, 10.5, 34.86], [2.96, 8.07, 34.9], [0.69, 0.15, 34.86], [2.05, 1.64, 32.84], [1.59, 9.53, 32.94], [6.6, 0.86, 32.82], [4.21, 8.77, 32.85], [4.21, 0.65, 32.63], [6.63, 8.57, 32.79], [5.3, 7.04, 30.74], [5.71, 9.65, 30.77], [0.85, 7.87, 30.74], [2.95, 10.32, 30.7], [3.19, 7.97, 30.86], [0.64, 0.06, 31.0]], "largest_force_eV_per_A": 0.075}, "notes_on_the_results": {"warnings": ["The joined cell has rearranged, moving an atom of S in GeS by 3.6 Å, and another search could end elsewhere."]}, "run_times": ["structure search with the learned potential PET-MAD and D3 (152 atoms): 427 s on 16 vCPUs (AMD EPYC).", "r²SCAN+rVV10 potentials and edges of a bulk crystal in our DFT code (8 atoms): 6 s on 16 vCPUs (Intel Xeon).", "HSE06 band edges of a bulk crystal in our DFT code (8 atoms): 6 s on 16 vCPUs (AMD EPYC).", "r²SCAN+rVV10 relaxation of a slab in our DFT code, 3 runs (72 to 152 atoms): 48 to 493 s each on 16 vCPUs (AMD EPYC).", "r²SCAN+rVV10 single point of a slab in our DFT code (152 atoms): 247 s on 60 vCPUs (Intel Xeon).", "r²SCAN+rVV10 single point of a slab in our DFT code, 2 runs (72 to 80 atoms): 90 to 191 s each on 16 vCPUs (AMD EPYC, Intel Xeon)."]}